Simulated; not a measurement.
{"series": "Local modes of Ga_Si–C_i(-1) across hosts", "what_changes": "the host", "about": "These values are gathered from the members' own records, and the series may have further members that aren't given here. A pair of members is compared in the methods that have both. The methods disagree on it if two put it in opposite orders, each by more than any stated margin, and it's otherwise too close to tell if one is within that margin. Signs are counted likewise. A percentage is null where the mean size is within the margin. Agreement between methods doesn't show that they're right.", "quantities": [{"quantity": "the harmonic wavenumber of the highest local vibrational mode of the defect's light atoms and their neighbours, in cm⁻¹", "methods_and_checks": ["Plane-wave PAW DFT in VASP, by finite displacements, in cells of 64 to 224 sites. Each method relaxes the defect itself, on one fixed lattice. A mode counts as local only outside the host's phonon bands, so a defect with none may still vibrate faster than one whose mode lies in a gap between them. Another method's value is for the mode that is highest in r²SCAN, though it may not be that method's own highest. It's r²SCAN's value times their ratio, which may be from a smaller cell or fewer k-points. A small v is a vacancy. For modes of heavier atoms, r²SCAN passed a check against 45 measured lines in semiconductors, with none in an oxide. It found no mode for one. Its harmonic values of the rest were 2.0% off on average and 9% at worst, and its changes between defects in one host were 8% off, with the right sign in 269 of the 270 that were over 3%. HSE06 was about 2% off, and PBEsol and RPBE 3 to 4% too low."], "members": [{"member": "4H-SiC", "note": "In r²SCAN it lies 65% above the host's phonon bands. The light atom with the largest share is C (49%), which is nearest to C at 1.35 Å and Si at 1.78 Å.", "r²SCAN": 1580.0, "HSE06": 1607.0, "PBEsol": 1539.0, "RPBE": 1538.0}, {"member": "silicon", "note": "In r²SCAN it lies 107% above the host's phonon bands. The light atom with the largest share is C (83%), which is nearest to Si at 1.75 Å and Si at 1.78 Å.", "r²SCAN": 1074.0, "HSE06": 1089.0, "PBEsol": 1050.0, "RPBE": 1055.0}], "agreement": {"margin": 10.0, "all methods": {"on_each_member's_sign": {"agree": 2, "disagree": 0}, "on_each_pair's_order": {"agree": 1, "disagree": 0}}, "HSE06 against r²SCAN": {"on_each_member's_sign": {"agree": 2, "disagree": 0}, "on_each_pair's_order": {"agree": 1, "disagree": 0}, "mean_difference": 21.0, "mean_absolute_difference_as_percent_of_the_mean_size": 1.6, "mean_absolute_difference_in_changes_between_members_as_percent_of_their_mean_size": 2.4}, "PBEsol against r²SCAN": {"on_each_member's_sign": {"agree": 2, "disagree": 0}, "on_each_pair's_order": {"agree": 1, "disagree": 0}, "mean_difference": -32.5, "mean_absolute_difference_as_percent_of_the_mean_size": 2.4, "mean_absolute_difference_in_changes_between_members_as_percent_of_their_mean_size": 3.4}, "RPBE against r²SCAN": {"on_each_member's_sign": {"agree": 2, "disagree": 0}, "on_each_pair's_order": {"agree": 1, "disagree": 0}, "mean_difference": -30.5, "mean_absolute_difference_as_percent_of_the_mean_size": 2.3, "mean_absolute_difference_in_changes_between_members_as_percent_of_their_mean_size": 4.5}}}]}